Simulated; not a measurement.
{"material": "Fm-3m GeTe(100) on Fm-3m CaTe(100)", "family": "junctions of semiconductors and insulators", "design": {"substrate": "CaTe", "film": "GeTe Fm-3m", "fit": 1}, "method": "One abrupt interface between two stoichiometric slabs in vacuum, at 0 K, with the film strained to the substrate. Indices are on the axes of each space group's standard setting. Each crystal was relaxed beforehand in r²SCAN+rVV10 in VASP. The learned potential PET-MAD ranked its faces and endings, and with D3 chose the arrangement, and but for magnetic metals and some other magnets set the film's thinning and inner displacements and each slab's far face, which DFT holds as they are. r²SCAN+rVV10 in our DFT code (PAW, 480 eV, dipole correction) relaxed up to 6 Å on each side of the interface, and the same atoms of each slab alone, for up to three pairs of endings. The values are those of the pair with the highest work of separation less the cost of its two cuts, which is the potential's less what the bare slabs gain in DFT. Band edges are those of the unstrained bulk crystals in HSE06, plus any spin–orbit shift from r²SCAN in VASP, lined up by the atoms' potentials in each slab's middle, and followed to the interface along any field there.", "check_against_measurements": {"summary": "The valence offsets were compared with published measurements on 103 pairs, whatever face was measured, and the conduction offsets on 40, many of them derived from measured gaps. They were 0.91 and 0.93 eV off (root mean square). Half of the valence offsets were within 0.38 eV, but 19 missed by over 1 eV, and the worst by 3.9 eV. Sorted afterwards, those with a face that is said to be made neutral by a partly filled plane, or with a warning of a field, did no better than predicting no change, and those with a gap of over 6 eV were about 1.2 eV off. The work and the dipole are unchecked. About a fifth of the library was added after this comparison: most of its magnets, ordered alloys and semimetals, every crystal of over 24 atoms, and those with Pr, Nd or a noble gas.", "properties": {"valence offset": {"bar": "missed, with a mean error in a change of 0.92 eV, against a bar of 0.35 and 1.76 for predicting no change", "least_change_taken_as_resolved": "0.95 eV"}, "conduction offset": {"bar": "missed, with a mean error in a change of 0.70 eV, against a bar of 0.35 and 1.42 for predicting no change", "least_change_taken_as_resolved": "0.95 eV"}}}, "known_limit": "Our DFT code often warns that a k-mesh, which is shifted off Γ, lacks the crystal's symmetry. For 107 bulk crystals with that warning, the HSE06 gaps were within 0.1 eV of VASP's. Its effect on the slabs is untested.", "warnings": ["Spin–orbit coupling may close or invert GeTe's gap, which these edges don't allow for, so they may be out by a few tenths of an eV.", "Nothing tests how far the two crystals would react in time, or whether this interface could be grown. Other faces, endings or oxygen contents can give very different values."], "caution": "Some of these results are doubtful; see the notes after them.", "substrate": {"formula": "CaTe", "space_group": "Fm-3m", "lattice_lengths_A": [6.36, 6.36, 6.36], "face": "(100)", "cells_in_the_ending": 1, "outer_planes_before_relaxing": "CaTe, CaTe at 3.2 Å", "on_the_relaxed_bare_face": "each element's outermost atom lies at a depth of 0.0 Å for Te and 0.2 Å for Ca", "hse06_gap_eV": 2.02, "r2scan_rvv10_gap_without_spin_orbit_coupling_eV": 1.9, "spin_orbit_coupling_included": true, "bare_ionisation_energy_eV": 4.66, "bare_electron_affinity_eV": 2.64}, "film": {"formula": "GeTe", "space_group": "Fm-3m", "lattice_lengths_A": [5.945, 5.945, 5.945], "face": "(100)", "cells_in_the_ending": 1, "outer_planes_before_relaxing": "GeTe, GeTe at 3.0 Å", "on_the_relaxed_bare_face": "each element's outermost atom lies at a depth of 0.0 Å for Te and 0.3 Å for Ge", "note": "The lattice lengths are the unstrained crystal's, and the bare levels the strained film's.", "hse06_gap_eV": 0.28, "r2scan_rvv10_gap_without_spin_orbit_coupling_eV": 0.12, "spin_orbit_coupling_included": true, "bare_ionisation_energy_eV": 4.2, "bare_electron_affinity_eV": 3.92}, "fit": "5 cells of GeTe(100) on 4 of CaTe(100), with [031] along [011], in 80.9 Å² and 128 atoms; the film is strained by −4.3% and −4.3% in the plane and −0.3% along its normal", "values": {"valence_offset_eV": 0.81, "conduction_offset_eV": -0.93, "work_of_separation_J_per_m2": 0.39, "shortest_distance_across_A": 2.92, "interface_dipole_eV": 0.35, "alignment": "straddling (type I), with the lower conduction edge in GeTe and the higher valence edge in GeTe"}, "standard_errors": {}, "definitions": {"valence_offset_eV": "The film's valence edge less the substrate's.", "conduction_offset_eV": "The film's conduction edge less the substrate's.", "work_of_separation_J_per_m2": "The energy to part the interface into two relaxed slabs, with the film still strained.", "shortest_distance_across_A": "The shortest distance between an atom of the substrate and one of the film.", "interface_dipole_eV": "How far joining raises the film's levels against the substrate's, from where a common vacuum level puts them."}, "search": ["the learned potential PET-MAD, with D3's dispersion, relaxed 32 placings, and has a work of separation of 0.38 J/m² for this one", "CaTe ends, before relaxing and in one cell of its face, in CaTe, CaTe at 3.2 Å", "GeTe ends, before relaxing and in one cell of its face, in GeTe, GeTe at 3.0 Å"], "other_endings": [], "bonding": "shortest distance across 2.92 Å (Ge–Te, the film's atom first); contacts within 1.17 times their covalent radii and 0.7 Å of both atoms' shortest: Ge–Te 1.2 per nm² at 2.92 Å, Te–Ca 4.9 per nm² at 3.48–3.65 Å", "structure": {"cell_A": [[8.994, 0.0, 0.0], [0.0, 8.994, 0.0], [0.0, 0.0, 53.76]], "symbols": "Ca Te Ca Te Ca Te Ca Te Ca Te Ca Te Ca Te Ca Te Ca Te Ca Te Ca Te Ca Te Ca Te Ca Te Ca Te Ca Te Ca Te Ca Te Ca Te Ca Te Ca Te Ca Te Ca Te Ca Te Ge Te Ge Te Ge Te Ge Te Ge Te Ge Te Ge Te Ge Te Ge Te Ge Te Ge Te Ge Te Ge Te Ge Te Ge Te Ge Te Ge Te Ge Te Ge Te Ge Te Ge Te Ge Te Ge Te Ge Te Ge Te Ge Te Ge Te Ge Te Ge Te Ge Te Ge Te Ge Te Ge Te Ge Te Ge Te Ge Te Ge Te Ge Te Ge Te Ge Te", "substrate_atoms": 48, "positions_from_the_learned_potential_A": [[2.25, 2.25, 7.01], [0.0, 8.99, 6.84], [0.01, 0.0, 10.05], [2.25, 2.25, 10.1], [2.25, 2.25, 13.25], [0.0, 0.0, 13.25], [0.0, 0.0, 16.43], [2.25, 2.25, 16.43], [2.25, 2.24, 19.61], [8.98, 0.01, 19.62], [0.04, 8.98, 22.81], [2.25, 2.25, 22.73], [2.25, 6.74, 7.01], [0.0, 4.5, 6.84], [0.01, 4.5, 10.05], [2.25, 6.75, 10.1], [2.25, 6.75, 13.25], [0.0, 4.5, 13.25], [0.0, 4.5, 16.43], [2.25, 6.75, 16.43], [2.25, 6.75, 19.59], [8.98, 4.49, 19.61], [0.0, 4.55, 22.78], [2.24, 6.74, 22.69], [6.75, 2.25, 7.01], [4.5, 8.99, 6.84], [4.5, 0.0, 10.05], [6.75, 2.25, 10.1], [6.75, 2.25, 13.25], [4.5, 0.0, 13.25], [4.5, 0.0, 16.43], [6.75, 2.25, 16.43], [6.75, 2.25, 19.6], [4.51, 0.02, 19.62], [4.49, 8.97, 22.82], [6.76, 2.26, 22.93], [6.75, 6.74, 7.01], [4.5, 4.5, 6.84], [4.5, 4.5, 10.05], [6.75, 6.75, 10.1], [6.75, 6.75, 13.25], [4.5, 4.5, 13.25], [4.5, 4.5, 16.43], [6.75, 6.75, 16.43], [6.74, 6.75, 19.61], [4.51, 4.49, 19.61], [4.45, 4.5, 22.78], [6.72, 6.75, 22.73], [0.56, 1.6, 46.65], [1.52, 4.15, 46.92], [1.47, 4.24, 44.03], [0.61, 1.48, 43.88], [0.59, 1.51, 40.91], [1.49, 4.21, 40.91], [1.49, 4.21, 37.94], [0.59, 1.51, 37.94], [0.59, 1.51, 34.98], [1.49, 4.21, 34.98], [1.49, 4.21, 32.01], [0.59, 1.51, 32.01], [0.51, 1.5, 28.96], [1.53, 4.21, 29.02], [1.44, 4.18, 26.22], [0.58, 1.52, 26.13], [2.35, 7.0, 46.65], [3.32, 0.55, 46.92], [3.27, 0.64, 44.03], [2.4, 6.88, 43.88], [2.39, 6.91, 40.91], [3.29, 0.61, 40.91], [3.29, 0.61, 37.94], [2.39, 6.91, 37.94], [2.39, 6.91, 34.98], [3.29, 0.61, 34.98], [3.29, 0.61, 32.01], [2.39, 6.91, 32.01], [2.36, 6.91, 28.98], [3.3, 0.64, 29.0], [3.16, 0.63, 26.18], [2.43, 6.93, 26.26], [5.95, 8.79, 46.65], [6.91, 2.35, 46.92], [6.87, 2.44, 44.03], [6.0, 8.68, 43.88], [5.99, 8.71, 40.91], [6.89, 2.41, 40.91], [6.89, 2.41, 37.94], [5.99, 8.71, 37.94], [5.99, 8.71, 34.98], [6.89, 2.41, 34.98], [6.89, 2.41, 32.01], [5.99, 8.71, 32.01], [5.95, 8.75, 28.95], [6.9, 2.42, 29.07], [6.79, 2.38, 25.82], [6.0, 8.72, 26.08], [7.75, 5.2, 46.65], [8.71, 7.75, 46.92], [8.67, 7.83, 44.03], [7.8, 5.08, 43.88], [7.79, 5.11, 40.91], [8.69, 7.81, 40.91], [8.69, 7.81, 37.94], [7.79, 5.11, 37.94], [7.79, 5.11, 34.98], [8.69, 7.81, 34.98], [8.69, 7.81, 32.01], [7.79, 5.11, 32.01], [7.77, 5.06, 28.99], [8.7, 7.8, 28.96], [8.59, 7.74, 26.12], [7.83, 5.08, 26.08], [4.15, 3.4, 46.65], [5.11, 5.95, 46.92], [5.07, 6.03, 44.03], [4.2, 3.28, 43.88], [4.19, 3.31, 40.91], [5.09, 6.01, 40.91], [5.09, 6.01, 37.94], [4.19, 3.31, 37.94], [4.19, 3.31, 34.98], [5.09, 6.01, 34.98], [5.09, 6.01, 32.01], [4.19, 3.31, 32.01], [4.2, 3.32, 28.99], [5.12, 6.03, 29.04], [5.03, 6.01, 26.25], [4.23, 3.35, 26.05]], "relaxed_positions_A": [[2.25, 2.25, 7.01], [0.0, 8.99, 6.84], [0.01, 0.0, 10.05], [2.25, 2.25, 10.1], [2.25, 2.25, 13.25], [0.0, 0.0, 13.25], [0.0, 0.0, 16.43], [2.25, 2.25, 16.43], [2.26, 2.25, 19.61], [8.98, 0.02, 19.61], [0.04, 9.0, 22.78], [2.27, 2.25, 22.75], [2.25, 6.74, 7.01], [0.0, 4.5, 6.84], [0.01, 4.5, 10.05], [2.25, 6.75, 10.1], [2.25, 6.75, 13.25], [0.0, 4.5, 13.25], [0.0, 4.5, 16.43], [2.25, 6.75, 16.43], [2.25, 6.75, 19.58], [8.99, 4.49, 19.61], [0.01, 4.55, 22.77], [2.25, 6.75, 22.69], [6.75, 2.25, 7.01], [4.5, 8.99, 6.84], [4.5, 0.0, 10.05], [6.75, 2.25, 10.1], [6.75, 2.25, 13.25], [4.5, 0.0, 13.25], [4.5, 0.0, 16.43], [6.75, 2.25, 16.43], [6.75, 2.26, 19.59], [4.51, 0.02, 19.61], [4.5, 8.97, 22.79], [6.77, 2.27, 22.93], [6.75, 6.74, 7.01], [4.5, 4.5, 6.84], [4.5, 4.5, 10.05], [6.75, 6.75, 10.1], [6.75, 6.75, 13.25], [4.5, 4.5, 13.25], [4.5, 4.5, 16.43], [6.75, 6.75, 16.43], [6.75, 6.75, 19.61], [4.51, 4.49, 19.61], [4.47, 4.51, 22.77], [6.74, 6.76, 22.75], [0.55, 1.6, 46.69], [1.51, 4.15, 46.95], [1.46, 4.23, 44.07], [0.6, 1.48, 43.91], [0.58, 1.51, 40.94], [1.48, 4.21, 40.94], [1.48, 4.21, 37.98], [0.58, 1.51, 37.98], [0.58, 1.51, 35.01], [1.48, 4.21, 35.01], [1.48, 4.21, 32.05], [0.58, 1.51, 32.05], [0.53, 1.5, 28.96], [1.5, 4.19, 29.04], [1.5, 4.2, 26.22], [0.55, 1.49, 26.08], [2.34, 6.99, 46.69], [3.31, 0.55, 46.95], [3.26, 0.63, 44.07], [2.4, 6.88, 43.91], [2.38, 6.91, 40.94], [3.28, 0.61, 40.94], [3.28, 0.61, 37.98], [2.38, 6.91, 37.98], [2.38, 6.91, 35.01], [3.28, 0.61, 35.01], [3.28, 0.61, 32.05], [2.38, 6.91, 32.05], [2.38, 6.91, 29.0], [3.27, 0.62, 29.02], [3.22, 0.65, 26.19], [2.39, 6.9, 26.25], [5.94, 8.79, 46.69], [6.9, 2.35, 46.95], [6.86, 2.43, 44.07], [5.99, 8.67, 43.91], [5.98, 8.71, 40.94], [6.88, 2.41, 40.94], [6.88, 2.41, 37.98], [5.98, 8.71, 37.98], [5.98, 8.71, 35.01], [6.88, 2.41, 35.01], [6.88, 2.41, 32.05], [5.98, 8.71, 32.05], [5.96, 8.74, 28.96], [6.88, 2.4, 29.05], [6.85, 2.4, 25.84], [5.96, 8.71, 26.06], [7.74, 5.19, 46.69], [8.7, 7.74, 46.95], [8.66, 7.83, 44.07], [7.79, 5.08, 43.91], [7.78, 5.11, 40.94], [8.68, 7.81, 40.94], [8.68, 7.81, 37.98], [7.78, 5.11, 37.98], [7.78, 5.11, 35.01], [8.68, 7.81, 35.01], [8.68, 7.81, 32.05], [7.78, 5.11, 32.05], [7.78, 5.06, 28.97], [8.66, 7.78, 29.02], [8.64, 7.76, 26.18], [7.81, 5.07, 26.05], [4.14, 3.39, 46.69], [5.1, 5.95, 46.95], [5.06, 6.03, 44.07], [4.19, 3.28, 43.91], [4.18, 3.31, 40.94], [5.08, 6.01, 40.94], [5.08, 6.01, 37.98], [4.18, 3.31, 37.98], [4.18, 3.31, 35.01], [5.08, 6.01, 35.01], [5.08, 6.01, 32.05], [4.18, 3.31, 32.05], [4.21, 3.32, 28.98], [5.1, 6.01, 29.04], [5.1, 6.03, 26.21], [4.2, 3.33, 26.03]], "largest_force_eV_per_A": 0.074}, "notes_on_the_results": {"warnings": ["The joined cell has next to no gap in r²SCAN, so the offsets depend on how the states there are filled."]}, "run_times": ["structure search with the learned potential PET-MAD and D3 (128 atoms): 94 s on 16 vCPUs (Intel Xeon).", "r²SCAN+rVV10 potentials and edges of a bulk crystal in our DFT code, 2 runs (2 atoms): 3 to 4 s each on 16 vCPUs (AMD EPYC).", "HSE06 band edges of a bulk crystal in our DFT code, 2 runs (2 atoms): 4 to 5 s each on 16 vCPUs (AMD EPYC).", "r²SCAN+rVV10 relaxation of a slab in our DFT code, 3 runs (48 to 128 atoms): 33 to 379 s each on 16 vCPUs (AMD EPYC, Intel Xeon).", "r²SCAN+rVV10 single point of a slab in our DFT code, 3 runs (48 to 128 atoms): 94 to 605 s each on 16 vCPUs (AMD EPYC, Intel Xeon)."]}